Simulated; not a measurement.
{"material": "P4/mmm MnPd(110) on Fm-3m CaF₂(110)", "family": "metals on semiconductors and insulators", "design": {"substrate": "CaF2", "film": "MnPd", "fit": 1}, "method": "One abrupt interface between two stoichiometric slabs in vacuum, at 0 K, with the film strained to the substrate. Indices are on the axes of each space group's standard setting. Each crystal was relaxed beforehand in r²SCAN+rVV10 in VASP. The learned potential PET-MAD ranked its faces and endings, and with D3 chose the arrangement, and but for magnetic metals and some other magnets set the film's thinning and inner displacements and each slab's far face, which DFT holds as they are. r²SCAN+rVV10 in our DFT code (PAW, 480 eV, dipole correction) relaxed up to 6 Å on each side of the interface, and the same atoms of each slab alone, for up to three pairs of endings. The values are those of the pair with the highest work of separation less the cost of its two cuts, which is the potential's less what the bare slabs gain in DFT. Band edges are those of the unstrained bulk crystals in HSE06, plus any spin–orbit shift from r²SCAN in VASP, lined up by the atoms' potentials in each slab's middle, and followed to the interface along any field there.", "check_against_measurements": {"summary": "The barriers were compared with published measurements on 249 pairs, whatever face was measured and with a pair's two barriers related by its measured gap, and were 0.45 eV off for electrons and 0.53 for holes (root mean square), with the largest misses on wide gaps. Their differences between two substrates under one metal beat predicting none, though for electrons only narrowly without the gaps of over 5 eV, but those between two metals on one substrate didn't: they were 0.44 eV off against 0.38, though 70% of those measured at 0.2 eV or more had the right sign. The works were compared with those of 62 pairs, mostly from liquid drops on ceramics or glass and then raised by 28% (the median by which the solid metals' calculated surface energies exceed their liquids' measured surface tensions), and were 0.76 J/m² too high on average, most of all on nitrides, SiC and diamond, and their differences were worse than predicting none (1.04 against 0.54 J/m²). The dipole is unchecked. Where two metals' barriers were calculated to differ by 0.65 eV or more, the measured difference was typically a third of that, so a ranking of metals is the calculation's, and may not hold in real contacts. The 25 electron barriers that were calculated at 0.6 eV or less, with 1.5 eV or more for holes, were 0.5 eV too low on average. About a fifth of the library was added after this comparison: most of its magnets, ordered alloys and semimetals, every crystal of over 24 atoms, and those with Pr, Nd or a noble gas. Eleven electron barriers with those metals, seven of them Cr's, were then 0.77 eV off, or 0.43 without Cr on BN, which was 2.2 eV too low. Three more were stopped unfinished.", "properties": {"electron barrier": {"bar": "missed, with an error in a change of substrate of 0.63 eV, against a bar of 0.40 and 1.31 for predicting no change", "least_change_taken_as_resolved": "0.65 eV"}, "hole barrier": {"bar": "missed, with an error in a change of substrate of 0.80 eV, against a bar of 0.40 and 1.71 for predicting no change", "least_change_taken_as_resolved": "0.8 eV"}}, "failed": {"a barrier's change between two metals on one substrate": "an error of 0.44 eV, against a bar of 0.40 and 0.38 for predicting no change", "work of separation": "an error in a change of 1.04 J/m², against a bar of 0.45 and 0.54 for predicting no change"}}, "known_limit": "Against measurements of liquid metals on crystals with a gap, this method's works of separation did worse than predicting no change. They are those of ideal, clean faces, and can be many times the measured ones, above all on diamond, SiC and nitrides. Our DFT code often warns that a k-mesh, which is shifted off Γ, lacks the crystal's symmetry. For 107 bulk crystals with that warning, the HSE06 gaps were within 0.1 eV of VASP's. Its effect on the slabs is untested.", "warnings": ["r²SCAN often makes a magnetic metal's moments too large, as it may MnPd's.", "Nothing tests how far the two crystals would react in time, or whether this interface could be grown. Other faces, endings or oxygen contents can give very different values."], "substrate": {"formula": "CaF2", "space_group": "Fm-3m", "lattice_lengths_A": [5.427, 5.427, 5.427], "face": "(110)", "cells_in_the_ending": 1, "outer_planes_before_relaxing": "CaF₂, CaF₂ at 1.9 Å", "on_the_relaxed_bare_face": "each element's outermost atom lies at a depth of 0.0 Å for F and 0.2 Å for Ca", "hse06_gap_eV": 9.49, "r2scan_rvv10_gap_without_spin_orbit_coupling_eV": 7.94, "spin_orbit_coupling_included": false, "bare_ionisation_energy_eV": 8.78, "bare_electron_affinity_eV": -0.71}, "film": {"formula": "MnPd", "space_group": "P4/mmm", "lattice_lengths_A": [2.842, 2.842, 3.6], "face": "(110)", "cells_in_the_ending": 1, "outer_planes_before_relaxing": "MnPd, MnPd at 2.0 Å", "on_the_relaxed_bare_face": "each element's outermost atom lies at a depth of 0.0 Å for Mn and 0.1 Å for Pd", "note": "The lattice lengths are the unstrained crystal's, and the bare levels the strained film's.", "bare_work_function_eV": 4.32}, "fit": "3 cells of MnPd(110) on 2 of CaF₂(110), with [1-10] along [1-10], in 41.6 Å² and 96 atoms; the film is strained by +0.5% and −4.5% in the plane and +2.2% along its normal", "values": {"electron_barrier_eV": 2.98, "hole_barrier_eV": 6.51, "work_of_separation_J_per_m2": 0.75, "shortest_distance_across_A": 2.19, "interface_dipole_eV": 2.05}, "standard_errors": {}, "definitions": {"electron_barrier_eV": "The substrate's conduction edge less the Fermi level.", "hole_barrier_eV": "The Fermi level less the substrate's valence edge.", "work_of_separation_J_per_m2": "The energy to part the interface into two relaxed slabs, with the film still strained.", "shortest_distance_across_A": "The shortest distance between an atom of the substrate and one of the film.", "interface_dipole_eV": "How far joining raises the film's levels against the substrate's, from where a common vacuum level puts them."}, "search": ["the learned potential PET-MAD, with D3's dispersion, relaxed 32 placings, and has a work of separation of 1.25 J/m² for this one", "CaF₂ ends, before relaxing and in one cell of its face, in CaF₂, CaF₂ at 1.9 Å", "MnPd ends, before relaxing and in one cell of its face, in MnPd, MnPd at 2.0 Å", "MnPd's (110) is (100) on the fcc-like axes that are often used for it", "the potential has no spin, and was given V in place of Mn", "in the search, magnetic MnPd kept its bulk's structure throughout"], "other_endings": [], "bonding": "shortest distance across 2.19 Å (Mn–F, the film's atom first); contacts within 1.17 times their covalent radii and 0.7 Å of both atoms' shortest: Mn–F 4.8 per nm² at 2.19 Å, Pd–Ca 4.8 per nm² at 2.97 Å", "magnetism": ["bulk MnPd is antiferromagnetic, with 4.1 µB on Mn, which came lowest from 6 collinear starts in VASP's r²SCAN before it was relaxed, by 89 meV for each magnetic atom; longer and non-collinear orders weren't tried, and the real crystal's may differ", "in our DFT code's spheres, which differ from VASP's, its magnetic atoms nearest the interface have 3.9 to 4.3 µB on Mn, against 4.3 µB on Mn at the bare face; inside the slab they have 4.0 µB on Mn", "MnPd's cells are counted as magnetic ones, and its slab's moments needn't cancel", "with spins started as in the bulk, the joined cell has −1.5 µB, and its parts 0.1"], "moments_of_the_structures_atoms_bohr_magnetons": [0.0, 0.0, 0.0, 0.0, 0.0, 0.0, -0.0, 0.0, 0.0, 0.0, 0.0, -0.0, -0.0, 0.0, -0.0, 0.0, -0.0, -0.0, 0.0, -0.0, -0.0, 0.0, 0.0, 0.0, 0.0, -0.0, -0.0, -0.02, 0.02, 0.02, -0.0, 0.0, 0.0, 0.0, 0.0, 0.0, 0.0, 0.0, 0.0, 0.0, 0.0, 0.0, 0.0, 0.0, 0.0, -0.0, -0.0, -0.0, 0.0, -0.0, -0.0, 0.0, -0.0, -0.0, 0.0, -0.0, -0.0, -0.02, 0.0, 0.0, -0.12, -4.28, 4.04, 0.01, -0.06, -4.05, 4.03, 0.05, -0.06, -4.07, 3.92, 0.06, -0.13, -4.28, 4.04, 0.01, -0.06, -4.05, 4.03, 0.03, -0.08, -4.07, 3.92, 0.07, -0.13, -4.28, 4.04, 0.01, -0.06, -4.05, 4.03, 0.03, -0.08, -4.08, 4.28, 0.07], "structure": {"cell_A": [[3.837, 0.0, 0.0], [0.0, 10.854, 0.0], [0.0, 0.0, 44.8]], "symbols": "Ca F F Ca F F Ca F F Ca F F Ca F F Ca F F Ca F F Ca F F Ca F F Ca F F Ca F F Ca F F Ca F F Ca F F Ca F F Ca F F Ca F F Ca F F Ca F F Ca F F Pd Mn Mn Pd Pd Mn Mn Pd Pd Mn Mn Pd Pd Mn Mn Pd Pd Mn Mn Pd Pd Mn Mn Pd Pd Mn Mn Pd Pd Mn Mn Pd Pd Mn Mn Pd", "substrate_atoms": 60, "positions_from_the_learned_potential_A": [[1.92, 2.71, 7.49], [0.0, 4.0, 7.31], [0.0, 1.43, 7.3], [0.0, 10.85, 9.16], [1.92, 1.35, 9.26], [1.92, 4.08, 9.26], [1.92, 2.71, 11.18], [0.0, 4.07, 11.15], [0.0, 1.35, 11.15], [0.0, 0.0, 13.08], [1.92, 1.36, 13.08], [1.92, 4.07, 13.08], [1.92, 2.71, 14.99], [0.0, 4.07, 14.99], [0.0, 1.36, 14.99], [0.0, 0.0, 16.91], [1.92, 1.36, 16.91], [1.92, 4.07, 16.91], [1.92, 2.71, 18.83], [0.0, 4.07, 18.83], [0.0, 1.36, 18.83], [3.84, 10.84, 20.69], [1.92, 1.38, 20.88], [1.92, 4.05, 20.88], [1.92, 2.71, 22.75], [3.84, 4.04, 22.9], [3.84, 1.39, 22.9], [0.0, 10.68, 24.53], [1.92, 1.14, 25.2], [1.92, 4.27, 25.2], [1.92, 8.14, 7.49], [0.0, 9.43, 7.31], [0.0, 6.85, 7.3], [0.0, 5.43, 9.16], [1.92, 6.78, 9.26], [1.92, 9.5, 9.26], [1.92, 8.14, 11.18], [0.0, 9.5, 11.15], [0.0, 6.78, 11.15], [0.0, 5.43, 13.08], [1.92, 6.78, 13.08], [1.92, 9.5, 13.08], [1.92, 8.14, 14.99], [0.0, 9.5, 14.99], [0.0, 6.78, 14.99], [0.0, 5.43, 16.91], [1.92, 6.78, 16.91], [1.92, 9.5, 16.91], [1.92, 8.14, 18.83], [0.0, 9.5, 18.83], [0.0, 6.78, 18.83], [3.84, 5.44, 20.69], [1.92, 6.76, 20.72], [1.92, 9.52, 20.73], [1.92, 8.14, 22.61], [0.0, 9.5, 22.59], [0.0, 6.78, 22.59], [0.0, 5.6, 24.53], [1.92, 6.79, 24.46], [1.92, 9.47, 24.48], [1.92, 2.71, 37.5], [0.0, 0.9, 37.5], [1.92, 0.9, 35.45], [0.0, 2.71, 35.45], [1.92, 2.71, 33.39], [0.0, 0.9, 33.39], [1.92, 0.9, 31.34], [0.0, 2.71, 31.34], [1.92, 2.71, 29.29], [0.0, 0.9, 29.29], [1.92, 0.9, 27.23], [0.0, 2.71, 27.23], [1.92, 6.33, 37.5], [0.0, 4.52, 37.5], [1.92, 4.52, 35.45], [0.0, 6.33, 35.45], [1.92, 6.33, 33.39], [0.0, 4.52, 33.39], [1.92, 4.52, 31.34], [0.0, 6.33, 31.34], [1.92, 6.33, 29.29], [0.0, 4.52, 29.29], [1.92, 4.52, 27.23], [0.0, 6.33, 27.23], [1.92, 9.95, 37.5], [0.0, 8.14, 37.5], [1.92, 8.14, 35.45], [0.0, 9.95, 35.45], [1.92, 9.95, 33.39], [0.0, 8.14, 33.39], [1.92, 8.14, 31.34], [0.0, 9.95, 31.34], [1.92, 9.95, 29.29], [0.0, 8.14, 29.29], [1.92, 8.14, 27.23], [0.0, 9.95, 27.23]], "relaxed_positions_A": [[1.92, 2.71, 7.49], [0.0, 4.0, 7.31], [0.0, 1.43, 7.3], [0.0, 10.85, 9.16], [1.92, 1.35, 9.26], [1.92, 4.08, 9.26], [1.92, 2.71, 11.18], [0.0, 4.07, 11.15], [0.0, 1.35, 11.15], [0.0, 0.0, 13.08], [1.92, 1.36, 13.08], [1.92, 4.07, 13.08], [1.92, 2.71, 14.99], [0.0, 4.07, 14.99], [0.0, 1.36, 14.99], [0.0, 0.0, 16.91], [1.92, 1.36, 16.91], [1.92, 4.07, 16.91], [1.92, 2.71, 18.83], [0.0, 4.07, 18.83], [0.0, 1.36, 18.83], [3.84, 10.89, 20.72], [1.92, 1.39, 20.82], [1.92, 4.04, 20.82], [1.92, 2.71, 22.86], [3.84, 4.06, 22.77], [3.84, 1.36, 22.77], [-0.0, 10.67, 24.46], [1.92, 1.23, 24.84], [1.92, 4.2, 24.84], [1.92, 8.14, 7.49], [0.0, 9.43, 7.31], [0.0, 6.85, 7.3], [0.0, 5.43, 9.16], [1.92, 6.78, 9.26], [1.92, 9.5, 9.26], [1.92, 8.14, 11.18], [0.0, 9.5, 11.15], [0.0, 6.78, 11.15], [0.0, 5.43, 13.08], [1.92, 6.78, 13.08], [1.92, 9.5, 13.08], [1.92, 8.14, 14.99], [0.0, 9.5, 14.99], [0.0, 6.78, 14.99], [0.0, 5.43, 16.91], [1.92, 6.78, 16.91], [1.92, 9.5, 16.91], [1.92, 8.14, 18.83], [0.0, 9.5, 18.83], [0.0, 6.78, 18.83], [3.84, 5.39, 20.72], [1.92, 6.74, 20.68], [1.92, 9.54, 20.68], [1.92, 8.14, 22.55], [-0.0, 9.48, 22.52], [-0.0, 6.8, 22.52], [-0.0, 5.61, 24.46], [1.92, 6.81, 24.38], [1.92, 9.47, 24.38], [1.92, 2.71, 37.47], [-0.0, 0.91, 37.47], [1.92, 0.91, 35.42], [-0.0, 2.71, 35.42], [1.92, 2.71, 33.36], [-0.0, 0.91, 33.36], [1.92, 0.91, 31.29], [-0.0, 2.71, 31.31], [1.92, 2.71, 29.25], [-0.0, 0.91, 29.23], [1.92, 0.88, 27.01], [-0.0, 2.72, 27.31], [1.92, 6.33, 37.47], [-0.0, 4.52, 37.47], [1.92, 4.52, 35.42], [-0.0, 6.33, 35.42], [1.92, 6.33, 33.36], [-0.0, 4.52, 33.36], [1.92, 4.52, 31.29], [-0.0, 6.33, 31.32], [1.92, 6.34, 29.26], [-0.0, 4.52, 29.23], [1.92, 4.55, 27.01], [-0.0, 6.35, 27.33], [1.92, 9.95, 37.47], [-0.0, 8.14, 37.47], [1.92, 8.14, 35.42], [-0.0, 9.95, 35.42], [1.92, 9.95, 33.36], [-0.0, 8.14, 33.36], [1.92, 8.14, 31.29], [-0.0, 9.96, 31.32], [1.92, 9.94, 29.26], [-0.0, 8.14, 29.26], [1.92, 8.14, 26.88], [-0.0, 9.93, 27.33]], "largest_force_eV_per_A": 0.066}, "run_times": ["structure search with the learned potential PET-MAD and D3 (96 atoms): 184 s on 16 vCPUs (AMD EPYC).", "r²SCAN+rVV10 potentials and edges of a bulk crystal in our DFT code (3 atoms): 9 s on 16 vCPUs (Intel Xeon).", "HSE06 band edges of a bulk crystal in our DFT code (3 atoms): 5 s on 16 vCPUs (Intel Xeon).", "r²SCAN+rVV10 relaxation of a slab in our DFT code (96 atoms): 3,739 s on 16 vCPUs (Intel Xeon).", "r²SCAN+rVV10 single point of a slab in our DFT code (96 atoms): 299 s on 60 vCPUs (AMD EPYC).", "r²SCAN+rVV10 relaxation of a slab in our DFT code, 2 runs (36 to 60 atoms): 43 to 75 s each on 16 vCPUs (Intel Xeon).", "r²SCAN+rVV10 single point of a slab in our DFT code, 2 runs (36 to 60 atoms): 56 to 71 s each on 16 vCPUs (Intel Xeon)."]}